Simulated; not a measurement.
{"formula": "Ca2TiO(PO4)2", "space_group": "Cc", "property": "Bader charges", "method": {"name": "r²SCAN, with Bader's analysis of the density", "program": "our DFT code", "known_error": "In our tests on over 100 crystals, our DFT code's and VASP's mean charges of an element differed by 0.01 e in the median, and by about 0.3 e at most, in perchlorates, where our DFT code's match a calculation with all the electrons."}, "notes": ["Sites are numbered by element in the order of the structure's list, and are given only where an element's atoms differ by 0.05 e or more.", "A Bader charge is not an oxidation state: in a salt it's usually smaller, and in an alloy it also counts how the atoms share the space.", "Our own script averages the atoms' charges, and gives any maximum of the density on a bond between two like atoms of a non-metal or metalloid to those atoms.", "The remaining notes are on the crystal's structure and ground state.", "In a wide-gap oxide of Ti, V, Nb, Ta, Mo or W, the gap in r²SCAN is typically 0 to 15% below the measured edge of absorption, by our tests."], "values": {"mean_charges_e": {"Ca": 1.69, "Ti": 2.38, "P": 3.88, "O": -1.5}, "charges_of_unlike_sites_e": {"O1": -1.13, "O2": -1.58, "O3": -1.53, "O4": -1.5, "O5": -1.58, "O6": -1.58, "O7": -1.51, "O8": -1.58, "O9": -1.53}, "mean_basin_volumes_Å3": {"Ca": 12.1, "Ti": 6.8, "P": 2.7, "O": 13.7}}, "structure": {"cell": {"a": 7.155, "b": 15.482, "c": 6.659, "beta": 120.02}, "sites": [["Ca", "4a", 0, 0.0428, 0], ["Ca", "4a", 0.0045, 0.3781, 0.5068], ["Ti", "4a", 0.2376, 0.2467, 0.2414], ["P", "4a", 0.004, 0.1608, 0.5078], ["P", "4a", 0.0038, 0.4265, 0.0073], ["O", "4a", 0.005, 0.2013, 0.0105], ["O", "4a", 0.1168, 0.1038, 0.7236], ["O", "4a", 0.1174, 0.3658, 0.2241], ["O", "4a", 0.1664, 0.2223, 0.4882], ["O", "4a", 0.1753, 0.482, 0.0012], ["O", "4a", 0.3336, 0.0185, 0.5166], ["O", "4a", 0.3441, 0.2762, 0.0259], ["O", "4a", 0.3896, 0.3963, 0.7925], ["O", "4a", 0.3923, 0.1333, 0.2895]], "relaxed_in": "r²SCAN", "starting_structure": "a guess, made by putting other elements into another crystal's structure, and relaxing or resizing it with learned potentials"}, "ground_state": {"method": "r²SCAN", "program": "our DFT code", "energy_above_hull_meV_per_atom": 10, "magnetic_order": "none"}, "run_times": {"this_property": ["Our DFT code, r²SCAN single point with Bader charges (28 atoms, 135 k-points): 35 s on 16 vCPUs (AMD EPYC)."]}}